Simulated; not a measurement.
{"title": "Ordered monolayers of R–SH (R = undecyl) on bare Ni(111)", "method": "Plane-wave PAW DFT in VASP 6.6.1, at 0 K with no vibrations. rev-vdW-DF2 relaxed the structures, and r²SCAN+rVV10, optB88-vdW and BEEF-vdW are single points on those. The three vdW-DFs use VASP's recommended PAW datasets at 500 eV, and r²SCAN+rVV10 harder ones at 600 eV. The single points have real-space projectors, a dipole correction and on a metal a finer mesh of k-points than the relaxations. Smearing is Gaussian, of 0.15 eV on a metal and otherwise 0.03, and energies are extrapolated to none. At each density, rigid molecules with extended chains were packed from random starts, the learned potential PET-MAD-S with D3 relaxed and varied the best of those, and DFT relaxed the lowest few. The free molecule is the lowest of up to four conformers, with its chain extended. The face is a ferromagnet, with collinear spins.", "known_errors": "This kind of calculation missed our marks against measured monolayers, each of which was compared at its measured density, or else at the one with the lowest energy per molecule. For 33 layers the change of work function was off by 0.5 to 0.6 eV (69 to 87%, by the functional), mostly too negative, which is about as poor as guessing one value. Only 8 of those were measured from a clean face, and there rev-vdW-DF2 was off by 0.4 eV (56%). The tilts of 22 were off by 23° (109%), mostly too large. The thicknesses of 13 were off by 18%, and the densities of 18 by 19%, both mostly too small. The energies are unchecked. A second, harder search of 55 random layers found a packing over 0.1 eV lower for 3 of them, by up to 0.3 eV (16%). It moved their changes of work function, which depend strongly on the packing, by about 0.14 eV (12%) on average, and by up to 1.6 eV. Finer k-points moved 16 layers' energies by at most 0.02 eV (0.3% on average). The layer is a perfect crystal with at most three molecules in its cell, on a flat face. So small a cell can space the heads unevenly, which overstates a layer's crowding. A real layer has disordered chains, domains and pinholes, and may rebuild the face, as thiolates do on Cu, Ag and Au by binding adatoms. The search started from the stated form of the head, with acidic protons free to move, so another form may be lower. No barrier to forming the layer, or to its falling apart, was calculated. The energies leave out the entropy that a gas loses on binding, and any solvent, so they don't by themselves say which density forms. ", "face": {"name": "bare Ni(111)", "made": "The slab was cut from the bulk crystal, with 4 atomic layers. The lowest 2 are held at the bulk's places. It keeps the lattice constants of r²SCAN+rVV10, and was relaxed again in each layer's own cell."}, "molecule": {"formula": "C₁₁H₂₄S", "smiles": "SCCCCCCCCCCC", "R": "undecyl"}, "equation": "R–SH → RS* + ½ H₂", "notation": "* marks what is on the face, and a negative energy is downhill from the clean face and the gas. A tilt is from the face's normal, and the thickness runs from the clean face's highest atom to each molecule's highest, both other than H, and is averaged over the cell's molecules. The change of work function is that of the vacuum level over the face, against that under the slab. The change of moment is the whole cell's spin less the clean slab's, and is uncertain by about 0.2 μB, a third of a thiolate's.", "layers": [{"molecules_per_nm²": 5.5, "area_per_molecule_Å²": 18.2, "molecules_in_the_cell": 2, "k_points": "5×10, and 4×7 in r²SCAN+rVV10", "energy_of_the_equation_per_molecule_eV": {"rev-vdW-DF2": -2.51, "r²SCAN+rVV10": -2.66, "optB88-vdW": -2.85, "BEEF-vdW": -1.86}, "energy_per_area_in_rev-vdW-DF2_eV_per_nm²": -13.8, "change_of_work_function_eV": {"rev-vdW-DF2": -1.9, "r²SCAN+rVV10": -1.73, "optB88-vdW": -1.84, "BEEF-vdW": -1.7}, "change_of_moment_per_molecule_μB": {"rev-vdW-DF2": -0.3, "r²SCAN+rVV10": -0.3, "optB88-vdW": -0.3, "BEEF-vdW": -0.3}, "work_function_of_the_clean_slab_eV": {"rev-vdW-DF2": 5.37, "r²SCAN+rVV10": 5.02, "optB88-vdW": 5.39, "BEEF-vdW": 5.28}, "tilt_of_each_tail_degrees": [20, 21], "thickness_Å": 15.0, "gauche_bonds_within_the_cell's_tails": 0, "each_molecule's_bonds_to_the_face_Å": ["S–Ni 2.16, S–Ni 2.19, S–Ni 2.52", "S–Ni 2.18, S–Ni 2.24, S–Ni 2.32"], "packings_relaxed_with_the_potential": 80, "DFT's_other_packings_above_it_eV_per_molecule": [0.04, 0.06]}, {"molecules_per_nm²": 4.81, "area_per_molecule_Å²": 20.8, "molecules_in_the_cell": 1, "k_points": "10×10, and 7×7 in r²SCAN+rVV10", "energy_of_the_equation_per_molecule_eV": {"rev-vdW-DF2": -2.51, "r²SCAN+rVV10": -2.65, "optB88-vdW": -2.84, "BEEF-vdW": -1.85}, "energy_per_area_in_rev-vdW-DF2_eV_per_nm²": -12.1, "change_of_work_function_eV": {"rev-vdW-DF2": -1.8, "r²SCAN+rVV10": -1.67, "optB88-vdW": -1.75, "BEEF-vdW": -1.61}, "change_of_moment_per_molecule_μB": {"rev-vdW-DF2": -0.5, "r²SCAN+rVV10": -0.4, "optB88-vdW": -0.4, "BEEF-vdW": -0.4}, "work_function_of_the_clean_slab_eV": {"rev-vdW-DF2": 5.38, "r²SCAN+rVV10": 5.0, "optB88-vdW": 5.39, "BEEF-vdW": 5.28}, "tilt_of_each_tail_degrees": [35], "thickness_Å": 13.6, "gauche_bonds_within_the_cell's_tails": 0, "each_molecule's_bonds_to_the_face_Å": ["S–Ni 2.16, S–Ni 2.17, S–Ni 2.40"], "packings_relaxed_with_the_potential": 55, "DFT's_other_packings_above_it_eV_per_molecule": [0.01, 0.05]}, {"molecules_per_nm²": 3.85, "area_per_molecule_Å²": 26.0, "molecules_in_the_cell": 1, "k_points": "7×10, and 5×8 in r²SCAN+rVV10", "energy_of_the_equation_per_molecule_eV": {"rev-vdW-DF2": -2.51, "r²SCAN+rVV10": -2.64, "optB88-vdW": -2.79, "BEEF-vdW": -1.9}, "energy_per_area_in_rev-vdW-DF2_eV_per_nm²": -9.7, "change_of_work_function_eV": {"rev-vdW-DF2": -1.87, "r²SCAN+rVV10": -1.81, "optB88-vdW": -1.83, "BEEF-vdW": -1.7}, "change_of_moment_per_molecule_μB": {"rev-vdW-DF2": -0.4, "r²SCAN+rVV10": -0.3, "optB88-vdW": -0.4, "BEEF-vdW": -0.4}, "work_function_of_the_clean_slab_eV": {"rev-vdW-DF2": 5.37, "r²SCAN+rVV10": 5.0, "optB88-vdW": 5.39, "BEEF-vdW": 5.28}, "tilt_of_each_tail_degrees": [46], "thickness_Å": 11.9, "gauche_bonds_within_the_cell's_tails": 0, "each_molecule's_bonds_to_the_face_Å": ["S–Ni 2.16, S–Ni 2.19, S–Ni 2.20"], "packings_relaxed_with_the_potential": 58, "DFT's_other_packings_above_it_eV_per_molecule": [0.0, 0.12]}], "between_the_densities": {"molecules_per_nm²_with_the_lowest_energy_per_molecule": {"rev-vdW-DF2": 4.81, "r²SCAN+rVV10": 5.5, "optB88-vdW": 5.5, "BEEF-vdW": 3.85}, "one_density_is_within_0.05_eV_of_the_lowest_in_every_method": true, "energy_of_each_added_molecule_eV": {"from 3.85 to 4.81 per nm²": {"rev-vdW-DF2": -2.5, "r²SCAN+rVV10": -2.7, "optB88-vdW": -3.0, "BEEF-vdW": -1.6}, "from 4.81 to 5.50 per nm²": {"rev-vdW-DF2": -2.5, "r²SCAN+rVV10": -2.7, "optB88-vdW": -2.9, "BEEF-vdW": -2.0}}, "note": "An added molecule's energy is a small difference between two layers, which magnifies their errors several times."}, "structure_of_one_layer": {"molecules_per_nm²": 4.81, "cell_Å": [[-2.45, 4.244, 0.0], [-4.901, 0.0, 0.0], [0.0, 0.0, 42.0]], "atoms_Å": ["Ni -3.68 3.54 1.00 held", "Ni -2.45 2.83 3.00 held", "Ni -6.12 2.12 5.00", "Ni -4.87 1.43 7.09", "Ni -2.45 1.41 1.00 held", "Ni -1.23 0.71 3.00 held", "Ni -7.35 4.25 5.02", "Ni -6.11 3.53 6.98", "Ni -6.13 3.54 1.00 held", "Ni -4.90 2.83 3.00 held", "Ni -3.68 2.13 5.05", "Ni -2.45 1.42 7.02", "Ni -4.90 1.41 1.00 held", "Ni -3.68 0.71 3.00 held", "Ni -4.90 4.25 5.01", "Ni -3.66 3.50 7.09", "S -1.05 0.59 8.78", "C 0.13 0.15 10.18", "C -0.34 -1.08 10.93", "C 0.43 -1.27 12.24", "C 0.06 -2.56 12.98", "C 0.77 -2.71 14.32", "C 0.42 -4.01 15.05", "C 1.10 -4.15 16.41", "C 0.74 -5.46 17.13", "C 1.38 -5.60 18.51", "C 1.00 -6.91 19.21", "C 1.61 -7.05 20.60", "H 1.13 0.03 9.75", "H 0.12 1.05 10.82", "H -1.42 -1.00 11.15", "H -0.22 -1.97 10.28", "H 0.25 -0.41 12.90", "H 1.52 -1.27 12.04", "H 0.30 -3.43 12.33", "H -1.03 -2.59 13.13", "H 1.86 -2.66 14.18", "H 0.51 -1.85 14.97", "H 0.69 -4.87 14.41", "H -0.68 -4.07 15.18", "H 2.20 -4.09 16.29", "H 0.82 -3.30 17.05", "H -0.36 -5.52 17.23", "H 1.04 -6.32 16.49", "H 1.09 -4.75 19.15", "H 2.48 -5.55 18.42", "H -0.10 -6.96 19.28", "H 1.30 -7.76 18.58", "H 1.32 -8.00 21.08", "H 2.71 -7.02 20.56", "H 1.28 -6.23 21.26"]}, "run_times": ["rev-vdW-DF2 relaxation of a molecule in VASP, with the learned potential PET-MAD-S choosing the steps, 2 runs (36 atoms): 299 to 651 s each on 32 vCPUs (AMD EPYC).", "single points of a molecule in VASP, in rev-vdW-DF2, optB88-vdW, BEEF-vdW (36 atoms): 422 s on 32 vCPUs (AMD EPYC).", "single points of a molecule in VASP, in r²SCAN+rVV10 (36 atoms): 440 s on 32 vCPUs (AMD EPYC).", "rev-vdW-DF2 relaxation of a molecule in VASP, with the learned potential PET-MAD-S choosing the steps (2 atoms): 160 s on 8 vCPUs (AMD EPYC).", "single points of a molecule in VASP, in rev-vdW-DF2, optB88-vdW, BEEF-vdW (2 atoms): 206 s on 8 vCPUs (AMD EPYC).", "single points of a molecule in VASP, in r²SCAN+rVV10 (2 atoms): 183 s on 8 vCPUs (AMD EPYC).", "search over packings with the learned potential PET-MAD-S and D3 (98 atoms): 647 s on 32 vCPUs (AMD EPYC).", "rev-vdW-DF2 relaxation in VASP, with the learned potential PET-MAD-S choosing the steps, 9 runs (51 to 98 atoms): 4,570 to 12,824 s each on 32 vCPUs (AMD EPYC, Intel Xeon).", "rev-vdW-DF2 relaxation in VASP, with the learned potential PET-MAD-S choosing the steps, 7 runs (16 to 28 atoms): 1,023 to 5,487 s each on 16 vCPUs (AMD EPYC, Intel Xeon).", "single points in VASP, in rev-vdW-DF2, optB88-vdW, BEEF-vdW, with spin, 8 runs (16 to 98 atoms): 2,346 to 13,102 s each on 32 vCPUs (AMD EPYC, Intel Xeon).", "single points in VASP, in r²SCAN+rVV10, with spin, 6 runs (16 to 98 atoms): 5,152 to 36,053 s each on 32 vCPUs (AMD EPYC, Intel Xeon).", "search over packings with the learned potential PET-MAD-S and D3, 2 runs (51 to 55 atoms): 199 to 501 s each on 16 vCPUs (AMD EPYC, Intel Xeon)."]}